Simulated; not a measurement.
{"property": "cleavage with guests", "host": "NiAl", "host_structure": "B2", "plane": "(1 1 0)", "guest": "V on Al sites", "coverage": "2.16 per nm², which is 1 in 4 of the plane's own cells", "series": ["The cleavage of B2 NiAl on (1 1 0), with guests on Al sites, 1 in 4 cells", "The cleavage of B2 NiAl on (1 1 0), with V on Al sites"], "definition": "The guests lie in an ordered sheet at the cut. The work of separation is the energy to part the crystal at a cut, per unit area, and so is the sum of the two new faces' energies. The rigid one moves the two sides apart with no atom relaxed, and the traction is its slope with the opening. The relaxed work's change for each guest is the guest's energy on the new face less that in the crystal, which is the segregation energy in Rice and Wang's theory of embrittlement. A negative one weakens the crystal. The number of guests is fixed, as in a fast fracture, and every cell is neutral. The relaxed work takes them from their lowest form in the crystal to their lowest on a face, and the rigid one parts the crystal as it has relaxed around them. The rigid values are those of one cut. The cut one layer further along, or one that leaves the guests on the other half, can be weaker. Other defects of the same atoms in the crystal, such as an interstitial guest beside a vacancy, weren't searched, and may be lower. The z axis is the plane's normal, so a slab's upper face is (1 1 0).", "method": "r²SCAN in VASP 6.6.1 (a patched build), on 56 sites that are 14.2 Å thick, in a cell of 7.01 × 7.01 Å at 71°, with about 12.5 Å of vacuum once they're apart. The learned potential PET-MAD ranked the plane's cuts, of which r²SCAN's lowest was taken, and searched the clean faces for a reconstruction in this cell. It then relaxed the guest from the faces' outermost Al sites, and from each sort of Al site in the crystal, in 22 relaxations. r²SCAN relaxed the lowest forms, and every value and structure here is DFT's. In the crystal the plane's lattice and the cell's lean were held, and its height relaxed on the coarser mesh, so the traction at no opening isn't quite zero. The guest started from 6 and 2 μB, which VASP spreads over all its valence electrons, so that its d shell gets under half. In the guest's relaxations, the host's own atoms were given moments only on a face whose clean form has some. Proposed forms in which a layer peels off were left out, since in a metastable crystal they begin another phase. So were clean faces on which the search's heat or hard shakes had put an atom on another element's site, or sunk one metal below another, which takes diffusion. The slab's middle, with 8 of its atoms, was held as in the crystal. The rest was relaxed on 15 k-points, and the energy is on 36 k-points, with Methfessel–Paxton smearing of 0.2 eV and, where its faces differ, a dipole correction. A relaxation had that only if the slab has a gap and its two vacuum levels differ by over 1 eV. The closed cell has the same points in the plane, and its cut was opened by lengthening its third vector, with fewer points along that as it opens, which can move the curve's tail by up to 3% of the work. All values are from plane waves to 600 eV and the PAW datasets Ni_sv_GW, Al and V_sv_GW. Stresses were corrected for the basis's Pulay stress. Moments, parallel on each face, were tried on any d elements among the atoms that lose bonds. A magnetic state is given if it's over 4 meV lower, so where moments are just setting in, a traction can be too high by a few per cent of the peak. PBEsol, RPBE and r²SCAN+rVV10 repeated the key energies, and the traction at r²SCAN's peak, as single points on its structures, strained to their own lattices, but for r²SCAN+rVV10, which is on r²SCAN's. The other functionals had the starting moments of r²SCAN's magnetic states, and tried no others. Bader's charges are from critic2. Neighbours are listed out to 3.02 Å, or to 1.22 times the nearest one's distance if that is more, and gaps are those on the k-mesh. There is no spin–orbit coupling, zero-point motion or temperature.", "known_errors": "Values of this sort haven't been checked against measurements. In a few tests, a finer k-mesh, a thicker slab or single points in a second code, our DFT code, moved a guest's change in the relaxed work by about 0.01 eV, or under 1% of its cell's work. A harder search of 9 random cases moved none by over 0.01 eV. Those forms are included, but a face, or a guest on a site, may have a lower one too. The changes in the rigid work and the traction depend far more on the guest's form, and on how it lies to the cut: with N in AlN, two equally low forms give the first as 0.0 and −1.0 eV. ", "doubts": ["Some of these results are doubtful; see the notes after them."], "change_in_the_relaxed_work_eV_per_guest": {"r2SCAN": 0.22, "PBEsol": 0.46, "RPBE": 0.29, "r2SCAN+rVV10": 0.27}, "agreement_on_that_change": "The methods agree on the sign. They span 0.24 eV, or 77% of their mean size.", "change_in_the_relaxed_work_percent": {"r2SCAN": 2.1, "PBEsol": 4.3, "RPBE": 3.4, "r2SCAN+rVV10": 2.3}, "change_in_the_rigid_work_eV_per_guest": {"r2SCAN": 0.24, "PBEsol": 0.38, "RPBE": 0.28, "r2SCAN+rVV10": 0.28}, "change_in_the_peak_traction_percent": {"r2SCAN": 1.3, "PBEsol": 2.7, "RPBE": 2.2, "r2SCAN+rVV10": 1.8}, "agreement_on_the_traction's_change": "A method is within 1.5 percentage points of zero, so the sign is unsure. The methods span 1.4 percentage points, or 70% of their mean size.", "relaxed_work_of_separation_J_per_m2": {"with_guests": {"r2SCAN": 3.63, "PBEsol": 3.78, "RPBE": 2.97, "r2SCAN+rVV10": 4.12}, "clean": {"r2SCAN": 3.55, "PBEsol": 3.62, "RPBE": 2.88, "r2SCAN+rVV10": 4.03}}, "peak_traction_GPa": {"with_guests": {"r2SCAN": 28.4, "PBEsol": 27.7, "RPBE": 23.4, "r2SCAN+rVV10": 29.5}, "clean": {"r2SCAN": 28.0, "PBEsol": 27.0, "RPBE": 22.9, "r2SCAN+rVV10": 29.0}}, "cut": {"bonds_broken_in_the_cell": "16 Ni–Al of 2.48 Å, 8 Ni–Ni of 2.86 Å, 8 Al–Al of 2.86 Å", "outermost_atoms": "4 Ni + 4 Al on both faces", "gap_between_its_atomic_planes_ang": 2.02}, "perfect_crystal_r2SCAN": {"space_group": "Pm-3m (221)", "conventional_cell_to_which_the_indices_refer": {"a_ang": 2.86}, "atoms": [{"element": "Ni", "neighbours_ang": "8 Al at 2.477, 6 Ni at 2.860", "bader_charge_e": -1.86}, {"element": "Al", "neighbours_ang": "8 Ni at 2.477, 6 Al at 2.860", "bader_charge_e": 1.86}]}, "guest_in_the_crystal_r2SCAN": {"distance_from_the_cut's_middle_ang": 1.01, "neighbours_ang": "8 Ni at 2.448, 4 Al at 2.870, 2 Al at 2.878", "bader_charge_e": 1.06, "moment_muB": 0.73, "expansion_along_the_normal_ang": 0.01, "starts_on_the_coarser_mesh": [{"start": "one of the search's, from 6 μB on the guest", "ended": "as the one given"}, {"start": "one of the search's, from 2 μB on the guest", "energy_eV": 0.0}], "structure": {"cell_ang": [[5.721, -4.045, 0.0], [5.721, 4.045, 0.0], [0.0, -2.023, 14.167]], "atoms_ang": ["Ni 0.000 2.025 1.025", "Al -1.430 0.011 1.015", "Ni 0.000 4.042 3.048", "Al -1.430 2.021 3.038", "Ni -0.002 6.067 5.052", "Al -1.430 4.042 5.064", "Ni 0.000 8.095 7.080", "Al -1.430 6.071 7.079", "Ni 0.003 10.115 9.103", "Al -1.430 8.093 9.105", "Ni -0.015 12.129 11.153", "Al -1.430 10.102 11.127", "Ni -0.012 14.128 13.154", "Ni 2.876 2.029 0.990", "Al 1.433 0.003 1.011", "Ni 2.857 4.044 3.040", "Al 1.430 2.021 3.035", "Ni 2.860 6.063 5.063", "Al 1.429 4.043 5.063", "Ni 2.862 8.092 7.091", "Al 1.429 6.070 7.080", "Ni 2.860 10.117 9.094", "Al 1.430 8.092 9.108", "Ni 2.861 12.133 11.118", "Al 1.433 10.110 11.132", "Ni 2.873 14.189 13.155", "Al 1.448 12.136 13.155", "Ni 5.705 2.029 0.990", "Al 4.291 -0.005 1.017", "Ni 5.724 4.044 3.040", "Al 4.291 2.021 3.030", "Ni 5.721 6.063 5.063", "Al 4.291 4.045 5.057", "Ni 5.719 8.092 7.091", "Al 4.291 6.068 7.086", "Ni 5.721 10.117 9.094", "Al 4.291 8.092 9.113", "Ni 5.721 12.133 11.118", "Al 4.291 10.118 11.126", "Ni 5.708 14.189 13.155", "Al 4.291 12.136 13.155", "Ni 8.581 2.025 1.025", "Al 7.149 0.003 1.011", "Ni 8.581 4.042 3.048", "Al 7.151 2.021 3.035", "Ni 8.583 6.067 5.052", "Al 7.152 4.043 5.063", "Ni 8.581 8.095 7.080", "Al 7.152 6.070 7.080", "Ni 8.578 10.115 9.103", "Al 7.151 8.092 9.108", "Ni 8.597 12.129 11.153", "Al 7.149 10.110 11.132", "Ni 8.594 14.128 13.154", "Al 7.133 12.136 13.155", "V -1.430 12.136 13.155"]}}, "guest_on_a_face_r2SCAN": {"face": "upper", "height_over_the_host's_outermost_atom_ang": 0.02, "neighbours_ang": "4 Ni at 2.507, 2 Ni at 2.537, 2 Al at 2.866, 2 Al at 2.937", "bader_charge_e": 0.96, "moment_muB": 1.7, "work_function_eV": {"upper_face": 4.67, "lower_face": 4.85}, "moment_muB_per_cell": 2.18, "starts_on_the_coarser_mesh": [{"start": "one of the search's, from 6 μB on the guest", "ended": "as the one given"}, {"start": "one of the search's, from 2 μB on the guest", "energy_eV": 0.0}], "structure": {"cell_ang": [[5.721, -4.045, 0.0], [5.721, 4.045, 0.0], [0.0, 0.0, 24.6]], "atoms_ang": ["Ni 0.001 2.021 6.355", "Al -1.431 0.000 6.173", "Ni 0.000 4.045 8.297", "Al -1.431 2.022 8.259", "Ni 0.000 6.071 10.275", "Al -1.431 4.045 10.299", "Ni 0.000 8.091 12.318", "Al -1.431 6.068 12.318", "Ni -0.006 10.106 14.354", "Al -1.431 8.091 14.348", "Ni -0.025 12.136 16.397", "Al -1.431 10.101 16.391", "Ni 0.029 14.162 18.281", "Ni 2.859 2.025 6.355", "Al 1.433 0.000 6.170", "Ni 2.858 4.045 8.294", "Al 1.430 2.023 8.260", "Ni 2.860 6.065 10.275", "Al 1.429 4.045 10.300", "Ni 2.860 8.091 12.318", "Al 1.430 6.068 12.318", "Ni 2.866 10.121 14.354", "Al 1.443 8.091 14.336", "Ni 2.826 12.136 16.330", "Al 1.430 10.113 16.356", "Ni 2.831 14.155 18.281", "Al 1.435 12.136 18.486", "Ni 5.721 2.025 6.355", "Al 4.290 0.000 6.174", "Ni 5.722 4.045 8.294", "Al 4.290 2.023 8.259", "Ni 5.721 6.065 10.275", "Al 4.290 4.045 10.299", "Ni 5.721 8.091 12.318", "Al 4.290 6.068 12.318", "Ni 5.715 10.121 14.354", "Al 4.290 8.091 14.351", "Ni 5.755 12.136 16.330", "Al 4.290 10.125 16.391", "Ni 5.750 14.155 18.281", "Al 4.290 12.136 18.430", "Ni 8.580 2.021 6.355", "Al 7.148 0.000 6.170", "Ni 8.581 4.045 8.297", "Al 7.151 2.023 8.260", "Ni 8.581 6.071 10.275", "Al 7.152 4.045 10.300", "Ni 8.581 8.091 12.318", "Al 7.151 6.068 12.318", "Ni 8.587 10.106 14.354", "Al 7.138 8.091 14.336", "Ni 8.606 12.136 16.397", "Al 7.151 10.113 16.356", "Ni 8.551 14.162 18.281", "Al 7.145 12.136 18.486", "V -1.431 12.136 18.508"]}}, "clean_slab_r2SCAN": {"work_function_eV": 4.87, "largest_move_from_the_crystal's_sites_ang": 0.11}, "rigid_opening_with_guests_r2SCAN": {"columns": ["opening_ang", "energy_J_per_m2", "traction_GPa", "largest_moment_muB"], "rows": ["0 | 0.0 | -0.18 | 0.73", "0.25 | 0.318 | 21.8 | 0.98", "0.45 | 0.825 | 27.7 | 1.11", "0.55 | 1.107 | 28.4 | 1.16", "0.65 | 1.388 | 27.8 | 1.21", "0.9 | 2.043 | 24.0 | 1.31", "1.4 | 2.976 | 13.8 | 1.42", "2.2 | 3.572 | 3.68 | 1.46", "apart | 3.827 | – | 1.46"]}, "rigid_opening_clean_r2SCAN": {"columns": ["opening_ang", "energy_J_per_m2", "traction_GPa"], "rows": ["0 | 0.0 | 0.17", "0.25 | 0.322 | 21.9", "0.45 | 0.831 | 27.7", "0.52 | 1.025 | 28.0", "0.65 | 1.386 | 27.3", "0.9 | 2.027 | 23.4", "1.4 | 2.935 | 13.7", "2.2 | 3.5 | 3.41", "apart | 3.744 | –"]}, "notes_on_the_results": {"doubts": ["A trial of moments didn't converge, so a lower magnetic state may have been missed.", "From either of two starts, a single point for PBEsol's value kept under half the moments of the state that it repeats, so it may be another magnetic state's.", "From either of two starts, a single point for RPBE's value kept under half the moments of the state that it repeats, so it may be another magnetic state's."]}, "run_times": ["r²SCAN relaxation of the crystal, in VASP (2 atoms): 230 s on 16 vCPUs (AMD EPYC).", "a search of cuts and their faces on the learned potential PET-MAD (14 atoms): 77 s on 16 vCPUs (AMD EPYC).", "r²SCAN relaxation of a slab, in VASP (14 atoms): 1,736 s on 16 vCPUs (AMD EPYC).", "r²SCAN trial of moments, in VASP (14 atoms): 523 s on 16 vCPUs (AMD EPYC).", "r²SCAN relaxation of a slab, from a shake, in VASP (14 atoms): 1,610 s on 16 vCPUs (AMD EPYC).", "a search of faces in a wider cell on the learned potential PET-MAD (56 atoms): 253 s on 16 vCPUs (Intel Xeon).", "r²SCAN relaxation of a slab, in VASP, 5 runs (56 atoms): 1,291 to 10,834 s each on 32 vCPUs (AMD EPYC).", "r²SCAN trial of moments, in VASP (56 atoms): 5,514 s on 32 vCPUs (Intel Xeon).", "r²SCAN relaxation of a slab, from a shake, in VASP (56 atoms): 6,139 s on 32 vCPUs (AMD EPYC).", "a search of a guest's sites on the learned potential PET-MAD (56 atoms): 133 s on 16 vCPUs (AMD EPYC).", "r²SCAN single point of the closed cell, in VASP, 3 runs (56 atoms): 1,421 to 9,752 s each on 32 vCPUs (AMD EPYC, Intel Xeon).", "r²SCAN single point of a slab, in VASP, 4 runs (56 atoms): 3,327 to 28,818 s each on 32 vCPUs (AMD EPYC).", "r²SCAN single point of a partly opened cut, in VASP, 14 runs (56 atoms): 2,170 to 14,502 s each on 32 vCPUs (AMD EPYC, Intel Xeon).", "PBEsol relaxation of the crystal, in VASP (2 atoms): 21 s on 16 vCPUs (AMD EPYC).", "PBEsol single point of the closed cell, in VASP, 3 runs (56 atoms): 3,093 to 9,931 s each on 32 vCPUs (AMD EPYC, Intel Xeon).", "PBEsol single point of a slab, in VASP, 5 runs (56 atoms): 1,531 to 10,700 s each on 32 vCPUs (AMD EPYC, Intel Xeon).", "PBEsol single point of a partly opened cut, in VASP, 3 runs (56 atoms): 1,914 to 7,765 s each on 32 vCPUs (AMD EPYC).", "RPBE relaxation of the crystal, in VASP (2 atoms): 35 s on 16 vCPUs (AMD EPYC).", "RPBE single point of the closed cell, in VASP, 3 runs (56 atoms): 1,835 to 9,781 s each on 32 vCPUs (AMD EPYC, Intel Xeon).", "RPBE single point of a slab, in VASP, 4 runs (56 atoms): 2,106 to 9,534 s each on 32 vCPUs (AMD EPYC, Intel Xeon).", "RPBE single point of a partly opened cut, in VASP, 2 runs (56 atoms): 2,249 to 5,928 s each on 32 vCPUs (AMD EPYC, Intel Xeon).", "r²SCAN+rVV10 single point of the closed cell, in VASP, 2 runs (56 atoms): 1,613 to 9,434 s each on 32 vCPUs (AMD EPYC).", "r²SCAN+rVV10 single point of a slab, in VASP, 4 runs (56 atoms): 2,456 to 13,142 s each on 32 vCPUs (AMD EPYC, Intel Xeon).", "r²SCAN+rVV10 single point of a partly opened cut, in VASP, 2 runs (56 atoms): 2,231 to 5,248 s each on 32 vCPUs (AMD EPYC).", "r²SCAN relaxation of the crystal with its guest, in VASP, 2 runs (56 atoms): 8,285 to 9,546 s each on 32 vCPUs (AMD EPYC)."]}